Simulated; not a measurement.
{"formula": "Fr5HF4", "space_group": "I4/m", "property": "band gap", "method": {"name": "HSE06, without phonons or spin–orbit coupling, but for the values that name the coupling", "program": "dft", "known_error": "In our tests on 150 semiconductors to which it gave 1 to 4 eV, HSE06 missed the measured gap by 0.3 eV on average, and was up to about 1 eV too narrow in ionic ones."}, "notes": ["The change that spin–orbit coupling makes to the gap is from HSE06 made self-consistent with it.", "In our tests on 16 gaps under 4 eV, HSE06 with the coupling was 0.2 eV narrower than measured on average, and it can be 1 eV narrower in an ionic crystal.", "Coordinates of k are in the reciprocal axes of the conventional cell.", "The remaining notes are on the crystal's structure and ground state.", "Nearly all the compounds of Fr from which the hull is built are copies of like elements' compounds, so a missing competing phase is likelier than usual."], "values": {"band_gap_eV": 3.87, "gap_type": "indirect", "valence_top_at": "zone-boundary point k = (0.5, 0.5, 0.5)", "conduction_bottom_at": "Γ", "least_direct_gap_eV": 4.42, "least_direct_gap_at": "zone-boundary point k = (0.5, 0, 0.5)", "band_gap_with_spin_orbit_eV": 3.82, "least_direct_gap_with_spin_orbit_eV": 4.37}, "structure": {"cell": {"a": 9.706, "c": 6.138}, "sites": [["Fr", "2a", 0, 0, 0], ["Fr", "8h", 0.194, 0.3966, 0], ["H", "2b", 0, 0, 0.5], ["F", "8h", 0.1031, 0.7004, 0]], "relaxed_in": "r²SCAN+rVV10", "starting_structure": "a guess, made by putting other elements into another crystal's structure, with its cell estimated from like compounds, by learned potentials and a fit to DFT's volumes"}, "ground_state": {"method": "r²SCAN+rVV10", "program": "dft", "energy_above_hull_meV_per_atom": 1, "band_gap_eV": 3.21, "band_gap_with_spin_orbit_eV": 3.18, "magnetic_order": "none"}, "run_times": {"this_property": ["HSE06 single point with band energies, 2 runs (10 atoms, 3×3×3 k-mesh): 9 s (bands at 4 k-points) and 18 s (bands at 2 k-points) on 16 vCPUs.", "HSE06+SOC single point with band energies (10 atoms, 3×3×3 k-mesh, bands at 2 k-points): 12 min on 32 vCPUs (AMD EPYC).", "Together these used 6.7 vCPU-hours."]}}